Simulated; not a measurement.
{"formula": "MgGa4S7", "space_group": "Pmn2_1", "property": "effective masses", "method": {"name": "r²SCAN without spin–orbit coupling or phonons, as the bare bands' conductivity masses, averaged over each edge's carriers at 300 K", "program": "The DFT code and BoltzTraP2 26.3.1", "known_error": "In our tests against HSE06 with spin–orbit coupling, r²SCAN's mean masses were 8% off for the electrons of 12 semiconductors and 13% off for the holes of nine, which were mostly too light."}, "notes": ["A carrier's mass is the harmonic mean over directions.", "The distance to the next band is the least at one k-point, among the states within 0.1 eV of the edge.", "Coordinates of k are in the reciprocal axes of the conventional cell.", "The remaining notes are on the crystal's structure and ground state.", "The gap in r²SCAN is typically 20 to 30% too narrow, by our tests."], "caution": "Some of these results are doubtful; see the notes after them.", "values": {"electron_mass_mₑ": 0.32, "electron_masses_by_direction_mₑ": {"along a": 0.23, "along c": 0.39, "along b": 0.43}, "electron_density_of_states_mass_mₑ": 0.32, "effective_density_of_conduction_states_at_300_K_per_cm3": 4.6e+18, "conduction_bottom_at": "Γ", "distance_to_the_next_conduction_band_eV": 0.62, "hole_mass_mₑ": 1.6, "hole_masses_by_direction_mₑ": {"along c": 0.58, "along a": 6.7, "along b": 49}, "hole_density_of_states_mass_mₑ": 5.0, "effective_density_of_valence_states_at_300_K_per_cm3": 2.8e+20, "valence_top_at": "near k = (0.25, 0.5, 0)", "distance_to_the_next_valence_band_eV": 0.0}, "structure": {"cell": {"a": 14.984, "b": 6.208, "c": 6.127}, "sites": [["Mg", "2a", 0, 0.0509, 0], ["Ga", "4b", 0.1203, 0.6382, 0.1337], ["Ga", "4b", 0.2461, 0.8497, 0.6443], ["S", "2a", 0, 0.7892, 0.2967], ["S", "4b", 0.1118, 0.757, 0.7839], ["S", "4b", 0.1168, 0.2844, 0.2194], ["S", "4b", 0.2479, 0.7963, 0.2663]], "relaxed_in": "r²SCAN", "starting_structure": "a guess, made by putting other elements into another crystal's structure, and relaxing or resizing it with learned potentials"}, "ground_state": {"method": "r²SCAN", "program": "dft", "energy_above_hull_meV_per_atom": 79, "magnetic_order": "none"}, "notes_on_the_results": {"notes": ["HSE06 puts the valence top at zone-boundary point k = (0, 0.5, 0), so the holes' masses may differ from these."]}, "run_times": {"this_property": ["r²SCAN single point with band energies, 6 runs (24 atoms, 18 k-points): from 16 s (bands at 27 k-points) to 97 s (bands at 320 k-points) on 16 vCPUs (AMD EPYC), summing to 5.3 min.", "r²SCAN single point with band energies (24 atoms, 18 k-points, bands at 1 k-point): 39 s on 4 vCPUs (Intel Xeon).", "BoltzTraP2, band interpolation and Boltzmann transport (24 atoms, 8 bands, 494 irreducible k-points): 11 s on 4 vCPUs (Intel Xeon).", "Together these used 89 vCPU-minutes."]}}